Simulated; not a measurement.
{"material": "Fm-3m PbS(110) on P2/c InTaO₄(110)", "family": "junctions of semiconductors and insulators", "design": {"substrate": "InTaO4", "film": "PbS", "fit": 1}, "method": "One abrupt interface between two stoichiometric slabs in vacuum, at 0 K, with the film strained to the substrate. Indices are on the axes of each space group's standard setting. Each crystal was relaxed beforehand in r²SCAN+rVV10 in VASP. The learned potential PET-MAD ranked its faces and endings, and with D3 chose the arrangement, and but for magnetic metals and some other magnets set the film's thinning and inner displacements and each slab's far face, which DFT holds as they are. r²SCAN+rVV10 in our DFT code (PAW, 480 eV, dipole correction) relaxed up to 6 Å on each side of the interface, and the same atoms of each slab alone, for up to three pairs of endings. The values are those of the pair with the highest work of separation less the cost of its two cuts, which is the potential's less what the bare slabs gain in DFT. Band edges are those of the unstrained bulk crystals in HSE06, plus any spin–orbit shift, lined up by the atoms' potentials in each slab's middle, and followed to the interface along any field there. The spin–orbit shifts of PbS are HSE06's own, on that build. They're how far the whole zone's edges move, against the mean potential, when the coupling is turned on. The spin–orbit shifts of InTaO₄ are from r²SCAN in VASP.", "check_against_measurements": {"summary": "The valence offsets were compared with published measurements on 103 pairs, whatever face was measured, and the conduction offsets on 40, many of them derived from measured gaps. They were 0.91 and 0.93 eV off (root mean square). Half of the valence offsets were within 0.38 eV, but 19 missed by over 1 eV, and the worst by 3.9 eV. Sorted afterwards, those with a face that is said to be made neutral by a partly filled plane, or with a warning of a field, did no better than predicting no change, and those with a gap of over 6 eV were about 1.2 eV off. The work and the dipole are unchecked. About a fifth of the library was added after this comparison: most of its magnets, ordered alloys and semimetals, every crystal of over 24 atoms, and those with Pr, Nd or a noble gas.", "properties": {"valence offset": {"bar": "missed, with a mean error in a change of 0.92 eV, against a bar of 0.35 and 1.76 for predicting no change", "least_change_taken_as_resolved": "0.95 eV"}, "conduction offset": {"bar": "missed, with a mean error in a change of 0.70 eV, against a bar of 0.35 and 1.42 for predicting no change", "least_change_taken_as_resolved": "0.95 eV"}}}, "known_limit": "Our DFT code often warns that a k-mesh, which is shifted off Γ, lacks the crystal's symmetry. For 107 bulk crystals with that warning, the HSE06 gaps were within 0.1 eV of VASP's. Its effect on the slabs is untested.", "warnings": ["Nothing tests how far the two crystals would react in time, or whether this interface could be grown. Other faces, endings or oxygen contents can give very different values."], "caution": "Some of these results are doubtful; see the notes after them.", "substrate": {"formula": "InTaO4", "space_group": "P2/c", "lattice_lengths_A": [4.837, 5.782, 5.162], "face": "(110)", "cells_in_the_ending": 1, "outer_planes_before_relaxing": "InTaO₂, O₂ at 0.8 Å, O₂ at 2.0 Å, InTaO₂ at 2.7 Å", "on_the_relaxed_bare_face": "each element's outermost atom lies at a depth of 0.0 Å for O, 0.6 Å for In and 0.7 Å for Ta", "hse06_gap_eV": 5.32, "r2scan_rvv10_gap_without_spin_orbit_coupling_eV": 4.31, "spin_orbit_coupling_included": true, "bare_ionisation_energy_eV": 8.1, "bare_electron_affinity_eV": 2.79}, "film": {"formula": "PbS", "space_group": "Fm-3m", "lattice_lengths_A": [5.944, 5.944, 5.944], "face": "(110)", "cells_in_the_ending": 1, "outer_planes_before_relaxing": "PbS, PbS at 2.1 Å", "on_the_relaxed_bare_face": "each element's outermost atom lies at a depth of 0.0 Å for Pb and 0.1 Å for S", "note": "The lattice lengths are the unstrained crystal's, and the bare levels the strained film's.", "hse06_gap_eV": 0.3, "r2scan_rvv10_gap_without_spin_orbit_coupling_eV": 0.59, "spin_orbit_coupling_included": true, "bare_ionisation_energy_eV": 4.58, "bare_electron_affinity_eV": 4.28}, "fit": "3 cells of PbS(110) on 2 of InTaO₄(110), with [1-1-2] along [1-10], in 77.8 Å² and 186 atoms; the film is strained by +3.7% and +0.1% in the plane and −1.7% along its normal", "values": {"valence_offset_eV": 3.16, "conduction_offset_eV": -1.85, "work_of_separation_J_per_m2": 0.71, "shortest_distance_across_A": 2.32, "interface_dipole_eV": -0.36, "alignment": "straddling (type I), with the lower conduction edge in PbS and the higher valence edge in PbS"}, "standard_errors": {}, "definitions": {"valence_offset_eV": "The film's valence edge less the substrate's.", "conduction_offset_eV": "The film's conduction edge less the substrate's.", "work_of_separation_J_per_m2": "The energy to part the interface into two relaxed slabs, with the film still strained.", "shortest_distance_across_A": "The shortest distance between an atom of the substrate and one of the film.", "interface_dipole_eV": "How far joining raises the film's levels against the substrate's, from where a common vacuum level puts them."}, "search": ["the learned potential PET-MAD, with D3's dispersion, relaxed 32 placings, and has a work of separation of 0.70 J/m² for this one", "InTaO₄ ends, before relaxing and in one cell of its face, in InTaO₂, O₂ at 0.8 Å, O₂ at 2.0 Å, InTaO₂ at 2.7 Å", "PbS ends, before relaxing and in one cell of its face, in PbS, PbS at 2.1 Å"], "other_endings": [], "bonding": "shortest distance across 2.32 Å (Pb–O, the film's atom first); contacts within 1.17 times their covalent radii and 0.7 Å of both atoms' shortest: Pb–O 2.6 per nm² at 2.32–2.35 Å, S–In 1.3 per nm² at 2.46 Å, S–Ta 1.3 per nm² at 2.67 Å, Pb–In 1.3 per nm² at 3.06 Å", "structure": {"cell_A": [[-0.112, 7.537, 0.0], [-10.324, 0.0, 0.0], [0.0, 0.0, 56.0]], "symbols": "O O Ta In O O O O In Ta O O O O Ta In O O O O In Ta O O O O Ta In O O O O In Ta O O O O Ta In O O O O In Ta O O O O Ta In O O O O In Ta O O O O Ta In O O O O In Ta O O O O Ta In O O O O In Ta O O O O Ta In O O O O In Ta O O O O Ta In O O O O In Ta O O O O Ta In O O O O In Ta O O Pb S Pb S Pb S Pb S Pb S Pb S Pb S Pb S Pb S Pb S Pb S Pb S Pb S Pb S Pb S Pb S Pb S Pb S Pb S Pb S Pb S Pb S Pb S Pb S Pb S Pb S Pb S Pb S Pb S Pb S Pb S Pb S Pb S", "substrate_atoms": 120, "positions_from_the_learned_potential_A": [[-3.35, 4.59, 7.62], [-3.81, 1.1, 7.56], [-3.83, 2.86, 8.28], [-3.56, 6.63, 8.2], [-0.39, 3.23, 8.7], [-1.71, 7.23, 8.83], [-2.95, 2.6, 9.91], [-4.59, 6.27, 10.01], [-1.11, 3.44, 10.63], [-1.11, 7.19, 10.57], [-0.28, 1.38, 10.81], [-2.05, 5.31, 10.84], [-2.66, 0.03, 11.61], [-4.48, 3.96, 11.68], [-3.7, 5.68, 11.87], [-3.68, 1.87, 11.89], [-0.17, 6.63, 12.41], [-1.91, 2.86, 12.58], [-2.95, 5.55, 13.6], [-4.64, 1.78, 13.76], [-1.18, 6.56, 14.28], [-1.12, 2.77, 14.3], [-0.37, 4.49, 14.49], [-2.06, 0.88, 14.52], [-2.76, 3.12, 15.36], [-4.57, 7.04, 15.39], [-3.7, 1.23, 15.58], [-3.76, 4.98, 15.6], [-0.18, 2.21, 16.11], [-1.98, 5.99, 16.27], [-2.95, 1.11, 17.31], [-4.76, 4.89, 17.47], [-1.18, 2.12, 17.99], [-1.23, 5.87, 18.0], [-0.37, 0.06, 18.2], [-2.18, 3.98, 18.23], [-2.87, 6.22, 19.07], [-4.57, 2.61, 19.1], [-3.82, 4.33, 19.29], [-3.76, 0.54, 19.31], [-0.29, 5.31, 19.82], [-1.98, 1.55, 19.98], [-3.06, 4.2, 21.01], [-4.76, 0.45, 21.17], [-1.29, 5.22, 21.65], [-1.25, 1.43, 21.71], [-0.43, 3.13, 21.95], [-2.26, 7.08, 21.94], [-2.87, 1.8, 22.76], [-4.66, 5.73, 22.78], [-3.87, 7.43, 23.05], [-3.92, 3.64, 22.98], [-0.36, 0.83, 23.64], [-2.11, 4.58, 23.54], [-3.17, 7.34, 24.75], [-4.69, 3.81, 24.92], [-1.33, 0.57, 25.52], [-1.08, 4.14, 25.04], [-1.13, 5.64, 26.1], [-1.8, 2.66, 25.84], [-8.52, 4.59, 7.62], [-8.97, 1.1, 7.56], [-9.0, 2.86, 8.28], [-8.73, 6.63, 8.2], [-5.55, 3.23, 8.7], [-6.87, 7.23, 8.83], [-8.12, 2.6, 9.91], [-9.75, 6.27, 10.01], [-6.27, 3.44, 10.63], [-6.27, 7.19, 10.57], [-5.44, 1.38, 10.81], [-7.21, 5.31, 10.84], [-7.82, 0.03, 11.61], [-9.64, 3.96, 11.68], [-8.86, 5.68, 11.87], [-8.84, 1.87, 11.89], [-5.33, 6.63, 12.41], [-7.07, 2.86, 12.58], [-8.11, 5.55, 13.6], [-9.81, 1.78, 13.76], [-6.34, 6.56, 14.28], [-6.28, 2.77, 14.3], [-5.53, 4.49, 14.49], [-7.23, 0.88, 14.52], [-7.92, 3.12, 15.36], [-9.73, 7.04, 15.39], [-8.87, 1.23, 15.58], [-8.92, 4.98, 15.6], [-5.34, 2.21, 16.11], [-7.15, 5.99, 16.27], [-8.11, 1.11, 17.31], [-9.92, 4.89, 17.47], [-6.34, 2.12, 17.99], [-6.4, 5.87, 18.0], [-5.53, 0.06, 18.2], [-7.34, 3.98, 18.23], [-8.04, 6.22, 19.07], [-9.73, 2.61, 19.1], [-8.98, 4.33, 19.29], [-8.92, 0.54, 19.31], [-5.46, 5.31, 19.82], [-7.15, 1.55, 19.98], [-8.19, 4.26, 21.02], [-9.91, 0.46, 21.22], [-6.41, 5.27, 21.69], [-6.38, 1.42, 21.69], [-5.68, 3.17, 21.9], [-7.45, 7.07, 22.03], [-8.0, 1.75, 22.82], [-9.89, 5.67, 22.89], [-9.14, 7.42, 23.06], [-8.91, 3.64, 22.93], [-5.39, 0.95, 23.52], [-7.19, 4.63, 23.76], [-8.54, 7.4, 24.81], [-9.62, 3.61, 24.89], [-6.56, 0.65, 25.17], [-6.3, 4.5, 25.39], [-5.85, 6.31, 25.62], [-6.98, 2.56, 25.94], [-5.98, 0.58, 48.44], [-4.47, 2.77, 48.37], [-6.12, 4.17, 46.56], [-7.84, 1.63, 46.63], [-6.07, 0.35, 44.29], [-4.25, 3.1, 44.26], [-6.08, 4.22, 42.29], [-7.76, 1.71, 42.29], [-6.02, 0.45, 40.23], [-4.34, 2.97, 40.23], [-6.08, 4.22, 38.16], [-7.76, 1.71, 38.16], [-6.02, 0.45, 36.09], [-4.34, 2.97, 36.09], [-6.08, 4.22, 34.03], [-7.76, 1.71, 34.03], [-5.98, 0.5, 32.02], [-4.38, 2.86, 32.09], [-6.07, 4.16, 29.8], [-7.66, 1.69, 29.83], [-5.77, 0.64, 28.16], [-4.34, 2.88, 28.09], [-9.45, 3.09, 48.44], [-7.95, 5.28, 48.37], [-9.6, 6.69, 46.56], [-1.0, 4.15, 46.63], [-9.55, 2.86, 44.29], [-7.73, 5.62, 44.26], [-9.56, 6.74, 42.29], [-0.92, 4.22, 42.29], [-9.5, 2.97, 40.23], [-7.82, 5.48, 40.23], [-9.56, 6.74, 38.16], [-0.92, 4.22, 38.16], [-9.5, 2.97, 36.09], [-7.82, 5.48, 36.09], [-9.56, 6.74, 34.03], [-0.92, 4.22, 34.03], [-9.44, 3.02, 31.94], [-7.94, 5.38, 32.01], [-9.52, 6.63, 29.75], [-0.95, 4.38, 29.76], [-8.9, 2.8, 27.18], [-7.65, 5.06, 27.62], [-2.61, 5.61, 48.44], [-1.0, 0.25, 48.37], [-2.64, 1.66, 46.56], [-4.48, 6.66, 46.63], [-2.7, 5.37, 44.29], [-0.77, 0.59, 44.26], [-2.6, 1.71, 42.29], [-4.39, 6.74, 42.29], [-2.65, 5.48, 40.23], [-0.86, 0.45, 40.23], [-2.6, 1.71, 38.16], [-4.39, 6.74, 38.16], [-2.65, 5.48, 36.09], [-0.86, 0.45, 36.09], [-2.6, 1.71, 34.03], [-4.39, 6.74, 34.03], [-2.54, 5.52, 31.94], [-0.75, 0.24, 31.91], [-2.53, 1.87, 29.86], [-4.4, 6.88, 29.97], [-2.64, 5.56, 27.9], [-1.01, 0.41, 27.97]], "relaxed_positions_A": [[-3.35, 4.59, 7.62], [-3.81, 1.1, 7.56], [-3.83, 2.86, 8.28], [-3.56, 6.63, 8.2], [-0.39, 3.23, 8.7], [-1.71, 7.23, 8.83], [-2.95, 2.6, 9.91], [-4.59, 6.27, 10.01], [-1.11, 3.44, 10.63], [-1.11, 7.19, 10.57], [-0.28, 1.38, 10.81], [-2.05, 5.31, 10.84], [-2.66, 0.03, 11.61], [-4.48, 3.96, 11.68], [-3.7, 5.68, 11.87], [-3.68, 1.87, 11.89], [-0.17, 6.63, 12.41], [-1.91, 2.86, 12.58], [-2.95, 5.55, 13.6], [-4.64, 1.78, 13.76], [-1.18, 6.56, 14.28], [-1.12, 2.77, 14.3], [-0.37, 4.49, 14.49], [-2.06, 0.88, 14.52], [-2.76, 3.12, 15.36], [-4.57, 7.04, 15.39], [-3.7, 1.23, 15.58], [-3.76, 4.98, 15.6], [-0.18, 2.21, 16.11], [-1.98, 5.99, 16.27], [-2.95, 1.11, 17.31], [-4.76, 4.89, 17.47], [-1.18, 2.12, 17.99], [-1.23, 5.87, 18.0], [-0.37, 0.06, 18.2], [-2.18, 3.98, 18.23], [-2.87, 6.22, 19.07], [-4.57, 2.61, 19.1], [-3.82, 4.33, 19.29], [-3.76, 0.54, 19.31], [-0.29, 5.31, 19.82], [-1.98, 1.55, 19.98], [-3.06, 4.2, 21.0], [-4.76, 0.44, 21.17], [-1.29, 5.22, 21.67], [-1.25, 1.42, 21.72], [-0.44, 3.12, 21.94], [-2.28, 7.08, 21.93], [-2.88, 1.79, 22.76], [-4.66, 5.72, 22.78], [-3.88, 7.42, 23.06], [-3.92, 3.63, 23.0], [-0.36, 0.82, 23.63], [-2.12, 4.6, 23.55], [-3.16, 7.34, 24.75], [-4.71, 3.77, 24.93], [-1.31, 0.57, 25.54], [-1.1, 4.12, 25.05], [-1.14, 5.61, 26.13], [-1.85, 2.64, 25.81], [-8.52, 4.59, 7.62], [-8.97, 1.1, 7.56], [-9.0, 2.86, 8.28], [-8.73, 6.63, 8.2], [-5.55, 3.23, 8.7], [-6.87, 7.23, 8.83], [-8.12, 2.6, 9.91], [-9.75, 6.27, 10.01], [-6.27, 3.44, 10.63], [-6.27, 7.19, 10.57], [-5.44, 1.38, 10.81], [-7.21, 5.31, 10.84], [-7.82, 0.03, 11.61], [-9.64, 3.96, 11.68], [-8.86, 5.68, 11.87], [-8.84, 1.87, 11.89], [-5.33, 6.63, 12.41], [-7.07, 2.86, 12.58], [-8.11, 5.55, 13.6], [-9.81, 1.78, 13.76], [-6.34, 6.56, 14.28], [-6.28, 2.77, 14.3], [-5.53, 4.49, 14.49], [-7.23, 0.88, 14.52], [-7.92, 3.12, 15.36], [-9.73, 7.04, 15.39], [-8.87, 1.23, 15.58], [-8.92, 4.98, 15.6], [-5.34, 2.21, 16.11], [-7.15, 5.99, 16.27], [-8.11, 1.11, 17.31], [-9.92, 4.89, 17.47], [-6.34, 2.12, 17.99], [-6.4, 5.87, 18.0], [-5.53, 0.06, 18.2], [-7.34, 3.98, 18.23], [-8.04, 6.22, 19.07], [-9.73, 2.61, 19.1], [-8.98, 4.33, 19.29], [-8.92, 0.54, 19.31], [-5.46, 5.31, 19.82], [-7.15, 1.55, 19.98], [-8.2, 4.25, 21.02], [-9.92, 0.45, 21.21], [-6.42, 5.26, 21.71], [-6.38, 1.4, 21.7], [-5.68, 3.16, 21.89], [-7.45, 7.07, 22.01], [-8.01, 1.75, 22.81], [-9.88, 5.67, 22.89], [-9.13, 7.42, 23.07], [-8.92, 3.63, 22.95], [-5.4, 0.92, 23.53], [-7.2, 4.63, 23.75], [-8.51, 7.41, 24.81], [-9.65, 3.57, 24.9], [-6.54, 0.66, 25.24], [-6.32, 4.49, 25.39], [-5.85, 6.29, 25.61], [-7.01, 2.58, 25.94], [-5.98, 0.59, 48.45], [-4.47, 2.77, 48.38], [-6.12, 4.18, 46.58], [-7.84, 1.64, 46.64], [-6.07, 0.35, 44.3], [-4.25, 3.11, 44.28], [-6.08, 4.23, 42.31], [-7.76, 1.71, 42.31], [-6.02, 0.46, 40.24], [-4.34, 2.97, 40.24], [-6.08, 4.23, 38.18], [-7.76, 1.71, 38.18], [-6.02, 0.46, 36.11], [-4.34, 2.97, 36.11], [-6.08, 4.23, 34.04], [-7.76, 1.71, 34.04], [-5.96, 0.52, 32.07], [-4.37, 2.89, 32.09], [-6.02, 4.22, 29.84], [-7.67, 1.68, 29.84], [-5.74, 0.68, 28.19], [-4.3, 2.9, 28.1], [-9.45, 3.1, 48.45], [-7.95, 5.28, 48.38], [-9.6, 6.69, 46.58], [-1.0, 4.15, 46.64], [-9.55, 2.86, 44.3], [-7.73, 5.62, 44.28], [-9.56, 6.74, 42.31], [-0.91, 4.23, 42.31], [-9.5, 2.97, 40.24], [-7.82, 5.48, 40.24], [-9.56, 6.74, 38.18], [-0.91, 4.23, 38.18], [-9.5, 2.97, 36.11], [-7.82, 5.48, 36.11], [-9.56, 6.74, 34.04], [-0.91, 4.23, 34.04], [-9.42, 3.02, 31.98], [-7.93, 5.39, 32.0], [-9.49, 6.66, 29.8], [-0.94, 4.37, 29.76], [-8.9, 2.81, 27.26], [-7.62, 5.07, 27.64], [-2.61, 5.61, 48.45], [-1.0, 0.26, 48.38], [-2.64, 1.67, 46.58], [-4.48, 6.66, 46.64], [-2.7, 5.38, 44.3], [-0.77, 0.6, 44.28], [-2.6, 1.71, 42.31], [-4.39, 6.74, 42.31], [-2.65, 5.48, 40.24], [-0.86, 0.46, 40.24], [-2.6, 1.71, 38.18], [-4.39, 6.74, 38.18], [-2.65, 5.48, 36.11], [-0.86, 0.46, 36.11], [-2.6, 1.71, 34.04], [-4.39, 6.74, 34.04], [-2.53, 5.53, 31.99], [-0.73, 0.26, 31.91], [-2.5, 1.93, 29.9], [-4.45, 6.86, 30.0], [-2.65, 5.59, 27.93], [-0.99, 0.43, 27.98]], "largest_force_eV_per_A": 0.026}, "notes_on_the_results": {"warnings": ["Spin–orbit coupling may close or invert PbS's gap, so its edges may be out by a few tenths of an eV.", "The comparison with measurements had no search of the whole zone, and took every spin–orbit shift from r²SCAN, so it doesn't test how the edges of PbS are found here."]}, "run_times": ["structure search with the learned potential PET-MAD and D3 (186 atoms): 369 s on 16 vCPUs (AMD EPYC).", "r²SCAN+rVV10 potentials and edges of a bulk crystal in our DFT code, 2 runs (2 to 12 atoms): 5 s each on 16 vCPUs (AMD EPYC).", "HSE06 band edges of a bulk crystal in our DFT code, 2 runs (2 to 12 atoms): 8 s each on 16 vCPUs (AMD EPYC).", "r²SCAN+rVV10 relaxation of a slab in our DFT code, 3 runs (66 to 186 atoms): 44 to 388 s each on 16 vCPUs (AMD EPYC).", "r²SCAN+rVV10 single point of a slab in our DFT code, 3 runs (66 to 186 atoms): 48 to 196 s each on 16 vCPUs (AMD EPYC, Intel Xeon).", "HSE06 band edges of InTaO₄, at listed points and over the zone, in our DFT code (12 atoms): 13 s on 16 vCPUs (AMD EPYC).", "HSE06 band edges of PbS, at listed points and over the zone, in our DFT code (2 atoms): 9 s on 16 vCPUs (AMD EPYC).", "HSE06 band edges of PbS over the zone, without and with spin–orbit coupling, each started from r²SCAN, in our DFT code (2 atoms): 54 s on 16 vCPUs (Intel Xeon)."]}